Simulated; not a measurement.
{"property": "migration barrier, by several methods", "host": "SiGe", "host_structure": "ordered zinc-blende", "defect": "interstitial Zn", "charge": 2, "unpaired_electrons": 0, "definition": "The highest point of the lowest path that was found on which the guest can travel without end in at least one direction, counted from the defect's lowest form (a form is a relaxed local minimum), at a fixed charge and spin. As for diffusion in equilibrium, the path needn't pass through that form, though a guest that starts there has to get out of it first. The guest may take a host atom's site while that atom stays beside it (within 3.3 Å for the lowest form, unless the path has a lower one, and about 4.7 Å on the way, or 0.3 Å more in the larger cell). It leaves out the energy to form the defect, and any trapping at others. That path is r²SCAN's, for travel in all three dimensions. A rough first look in r²SCAN tried the charges +2 and 0. This one was taken as the lowest of those over part of the gap. It needn't be the stable one at a given Fermi level.", "in_every_method": "The structures are r²SCAN's, in fixed supercells on the host's r²SCAN lattice, and the other methods' values are at those. A method shares the doubts of those that it builds on. There is no zero-point, thermal or spin–orbit term, and the two functionals have no added dispersion term. The values are for supercells with no spin polarisation, and a state with opposite moments on two parts of the defect can be lower. A charged cell has a uniform background, and no correction, which would nearly cancel in a barrier.", "check_against_measurements": "The measured barriers were of guests and vacancies, mostly in silicon, all under 2.1 eV, and none of a halogen. RPA+ and CCSD(T) came no nearer than r²SCAN. The search can miss a lower form or path, which no later method would mend, and a measured barrier can include trapping or be along a harder direction.", "methods": [{"method": "r²SCAN", "program": "dft", "how": "Plane-wave PAW DFT, on the host's r²SCAN lattice, with the supercell fixed and all atoms free. Forms were relaxed from many starts and joined by climbing-image elastic bands, in r²SCAN at 420 eV, in 64 sites with 2×2×2 k-points. The search then went on from its low forms and hops in 216 sites with one mean-value k-point. In all it took 43 relaxations and 10 bands in r²SCAN. r²SCAN's barrier is from single points on the deciding structures, at 520 eV with 2×2×2 k-points. Those runs were made earlier, and aren't among the times below.", "known_error": "It missed 20 measured barriers in covalent semiconductors by 0.11 eV on average (at worst 0.75 too low).", "barrier_eV": 0.33}, {"method": "HSE06", "program": "dft", "how": "r²SCAN's value, plus the change from r²SCAN to HSE06 in self-consistent single points, in 64 sites at 520 eV with 2×2×2 k-points.", "known_error": "It missed 20 measured barriers in covalent semiconductors by 0.14 eV on average (at worst 0.76 too low).", "barrier_eV": 0.39}, {"method": "RPA+ on r²SCAN's orbitals", "program": "dft", "how": "r²SCAN's value, plus the change from r²SCAN to exact exchange with random-phase correlation and a local short-range correction, evaluated once on r²SCAN's orbitals. That is for the whole cell of 64 sites at 500 eV, without the cores' correlation, at the one k-point (½, ½, 0).", "known_error": "It missed 19 measured barriers in covalent semiconductors by 0.11 eV on average (at worst 0.78 too low). Another k-point moved its change by up to 0.24 eV in a test with a small gap, and by 0.03 or less in four others.", "barrier_eV": 0.35, "each_run_with_its_scf": ["16.1 minutes on 32 vCPUs, with 18 GiB", "13.8 minutes on 32 vCPUs, with 18 GiB"]}, {"method": "RPA+ on HSE06's orbitals", "program": "dft", "how": "HSE06's value, plus the change from HSE06 to exact exchange with random-phase correlation and a local short-range correction, evaluated once on HSE06's orbitals. That is for the whole cell of 64 sites at 500 eV, without the cores' correlation, at the one k-point (½, ½, 0).", "known_error": "It missed 20 measured barriers in covalent semiconductors by 0.11 eV on average (at worst 0.77 too low). Other k-points moved its change by up to 0.05 eV in five hops in Si and Ge.", "barrier_eV": 0.35, "each_run_with_its_scf": ["20.9 minutes on 32 vCPUs, with 24 GiB", "18.7 minutes on 32 vCPUs, with 24 GiB"]}, {"method": "CCSD(T) embedded in RPA+", "program": "dft", "how": "The value in RPA+ on HSE06's orbitals, plus the change when coupled cluster with singles, doubles and perturbative triples replaces it for 64 electrons on and around 1 Zn, 3 Ge and 4 Si, in the same cell and at the same k-point. It keeps about 8 to 11 virtual natural orbitals for each occupied one, with an MP2 correction for more. The rest of the crystal stays in RPA+.", "known_error": "It missed 20 measured barriers in covalent semiconductors by 0.11 eV on average (at worst 0.73 too low). A larger region or more virtual orbitals moved it by up to 0.03 eV in five simple closed-shell hops.", "doubts": ["Some of these results are doubtful; see the notes after them."], "barrier_eV": 0.33, "each_run_with_its_scf_and_rpa": ["56.1 minutes on 60 vCPUs, with 49 GiB", "30.3 minutes on 60 vCPUs, with 49 GiB"], "notes_on_the_results": {"doubts": ["The region's orbitals weren't clearly set apart from the rest in both structures, so the two regions may not be alike.", "The program warned of embedding_orbital_count_uncertain, as given below."]}}], "warnings_in_those_runs": {"correlation_precision": "With these settings, the correlated method runs partly below double precision.", "embedding_orbital_count_uncertain": "The ccsd_t region doesn't have a well-defined number of occupied orbitals, so its energy can jump between runs."}, "structures": {"about": "r²SCAN's places in the smaller cell, in Å, of the atoms near the change, at the minimum and then at the saddle, where like atoms are paired by nearness. The saddle needn't lie beside the minimum, so the arrows needn't show a single hop, and an atom's periodic image may be nearer to the guest than the place that is shown. A star marks CCSD(T)'s region.", "unit_cell_ang": [[5.545, 0.0, 0.0], [0.0, 5.545, 0.0], [0.0, 0.0, 5.545]], "supercell_ang": [[0.0, 0.0, 11.09], [11.09, 0.0, 0.0], [0.0, 11.09, 0.0]], "atoms": ["Zn* 0.00 0.00 0.00 → 0.77 0.77 -0.78", "Ge* -0.01 -0.01 -2.82 → -0.06 -0.06 -2.92", "Ge* 2.81 -0.01 0.00 → 2.91 -0.06 0.05", "Ge* -0.01 2.81 0.00 → -0.06 2.91 0.05", "Si* 1.43 -1.45 -1.44 → 1.42 -1.51 -1.43", "Si* -1.45 1.43 -1.44 → -1.51 1.42 -1.43", "Si* 1.43 1.43 1.44 → 1.42 1.42 1.50", "Si* -1.45 -1.45 1.44 → -1.39 -1.38 1.37", "Ge -0.01 -0.01 2.82 → -0.02 -0.02 2.79", "Ge -0.01 -2.83 0.00 → -0.02 -2.80 0.00", "Ge -2.83 -0.01 0.00 → -2.80 -0.02 0.00"]}, "run_times": ["r²SCAN single point, in the DFT code, 2 runs (65 atoms): 21 to 22 s each on 16 vCPUs (AMD EPYC).", "HSE06 single point, in the DFT code, 2 runs (65 atoms): 113 to 117 s each on 16 vCPUs (AMD EPYC).", "RPA+ single point on r²SCAN's orbitals, in the DFT code, 2 runs (65 atoms): 831 to 966 s each on 32 vCPUs (AMD EPYC).", "RPA+ single point on HSE06's orbitals, in the DFT code, 2 runs (65 atoms): 1,122 to 1,257 s each on 32 vCPUs (AMD EPYC).", "CCSD(T) within RPA+ single point on HSE06's orbitals, in the DFT code, 2 runs (65 atoms): 1,821 to 3,368 s each on 60 vCPUs (AMD EPYC, Intel Xeon)."]}